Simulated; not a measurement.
{"formula": "Mg8Ga3", "space_group": "P-1", "property": "plasma frequency and Fermi velocity", "method": {"name": "r²SCAN", "program": "The DFT code and BoltzTraP2 26.3.1", "known_error": "In our tests on 28 metals, its plasma frequencies missed the measured ones by 13% in the median and were mostly too high, most of all in the magnets Fe and FeSn, at 1.7 and 2.6 times the measured."}, "notes": ["BoltzTraP2 interpolated the bands from 16132 irreducible k-points. The sums over the Fermi surface are at 300 K, without spin–orbit coupling. The plasma frequency is Drude's, unscreened. All electrons are taken to have one mean free path λ, which isn't calculated. Correlations that make electrons heavier are left out."], "structure": {"cell": {"a": 8.028, "b": 8.223, "c": 8.289, "alpha": 98.53, "beta": 101.84, "gamma": 119.84}, "sites": [["Mg", "2i", 0.0285, 0.7107, 0.1614], ["Mg", "2i", 0.0329, 0.7021, 0.7999], ["Mg", "2i", 0.1619, 0.1244, 0.3969], ["Mg", "2i", 0.2023, 0.5092, 0.6087], ["Mg", "2i", 0.2754, 0.1481, 0.8044], ["Mg", "2i", 0.3858, 0.4053, 0.1478], ["Mg", "2i", 0.4248, 0.7742, 0.3895], ["Mg", "2i", 0.4498, 0.0585, 0.1654], ["Ga", "1a", 0, 0, 0], ["Ga", "1h", 0.5, 0.5, 0.5], ["Ga", "2i", 0.181, 0.8424, 0.5364], ["Ga", "2i", 0.3219, 0.6612, 1.0005]], "relaxed_in": "r²SCAN", "starting_structure": "a guess, made by putting other elements into a known structure and scaling its cell"}, "values": {"plasma_frequency_eV": 4.62, "rms_fermi_velocity_1e5_m_per_s": 7.57, "resistivity_times_mean_free_path_1e-16_ohm_m2": 18.4, "lowest_plasma_frequency_eV": 4.49, "highest_plasma_frequency_eV": 4.78, "resistivity_times_mean_free_path_along_best_axis_1e-16_ohm_m2": 17.3, "resistivity_times_mean_free_path_along_worst_axis_1e-16_ohm_m2": 19.3}, "ground_state": {"method": "r²SCAN", "program": "dft", "energy_above_hull_meV_per_atom": 7, "magnetic_order": "none"}, "notes_on_the_results": {"notes": ["The plasma frequency is 4.78 eV at 23° from b, 4.59 at 15° from the normal to the bc plane and 4.49 at 21° from the normal to the ab plane, with a root mean square of 4.62. On their own k-mesh, these sums have 0.29 states per eV and atom at the Fermi level.", "The resistivity times λ is 17.3 × 10⁻¹⁶ Ω m² at 25° from b, 18.8 at 18° from the normal to the bc plane and 19.3 at 23° from [011], with a harmonic mean of 18.4."]}, "run_times": {"this_property": ["r²SCAN single point with band energies, 25 runs (22 atoms, 120 k-points): from 36 s (bands at 92 k-points) to 3.3 min (bands at 1,467 k-points) on 16 vCPUs, summing to 49 min.", "BoltzTraP2, band interpolation and Boltzmann transport, 4 runs (22 atoms, 10 bands): from 4 s (92 irreducible k-points) to 20 s (2,020 irreducible k-points) on 4 vCPUs (AMD EPYC), summing to 38 s.", "BoltzTraP2, band interpolation and Boltzmann transport, 2 runs (22 atoms, 10 bands): 64 s (5,751 irreducible k-points) and 10 min (16,132 irreducible k-points) on 32 vCPUs (AMD EPYC).", "Together these used 19 vCPU-hours."]}}